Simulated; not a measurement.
{"material": "Fm-3m HfO₂(111) on P4/nmm BaHCl(001)", "family": "junctions of semiconductors and insulators", "design": {"substrate": "BaHCl", "film": "HfO2 Fm-3m", "fit": 1}, "method": "One abrupt interface between two stoichiometric slabs in vacuum, at 0 K, with the film strained to the substrate. Indices are on the axes of each space group's standard setting. Each crystal was relaxed beforehand in r²SCAN+rVV10 in VASP. The learned potential PET-MAD ranked its faces and endings, and with D3 chose the arrangement, and but for magnetic metals and some other magnets set the film's thinning and inner displacements and each slab's far face, which DFT holds as they are. r²SCAN+rVV10 in our DFT code (PAW, 480 eV, dipole correction) relaxed up to 6 Å on each side of the interface, and the same atoms of each slab alone, for up to three pairs of endings. The values are those of the pair with the highest work of separation less the cost of its two cuts, which is the potential's less what the bare slabs gain in DFT. Band edges are those of the unstrained bulk crystals in HSE06, plus any spin–orbit shift from r²SCAN in VASP, lined up by the atoms' potentials in each slab's middle, and followed to the interface along any field there.", "check_against_measurements": {"summary": "The valence offsets were compared with published measurements on 103 pairs, whatever face was measured, and the conduction offsets on 40, many of them derived from measured gaps. They were 0.91 and 0.93 eV off (root mean square). Half of the valence offsets were within 0.38 eV, but 19 missed by over 1 eV, and the worst by 3.9 eV. Sorted afterwards, those with a face that is said to be made neutral by a partly filled plane, or with a warning of a field, did no better than predicting no change, and those with a gap of over 6 eV were about 1.2 eV off. The work and the dipole are unchecked. About a fifth of the library was added after this comparison: most of its magnets, ordered alloys and semimetals, every crystal of over 24 atoms, and those with Pr, Nd or a noble gas.", "properties": {"valence offset": {"bar": "missed, with a mean error in a change of 0.92 eV, against a bar of 0.35 and 1.76 for predicting no change", "least_change_taken_as_resolved": "0.95 eV"}, "conduction offset": {"bar": "missed, with a mean error in a change of 0.70 eV, against a bar of 0.35 and 1.42 for predicting no change", "least_change_taken_as_resolved": "0.95 eV"}}}, "known_limit": "Our DFT code often warns that a k-mesh, which is shifted off Γ, lacks the crystal's symmetry. For 107 bulk crystals with that warning, the HSE06 gaps were within 0.1 eV of VASP's. Its effect on the slabs is untested.", "warnings": ["Nothing tests how far the two crystals would react in time, or whether this interface could be grown. Other faces, endings or oxygen contents can give very different values."], "substrate": {"formula": "BaHCl", "space_group": "P4/nmm", "lattice_lengths_A": [4.369, 4.369, 7.188], "face": "(001)", "cells_in_the_ending": 1, "outer_planes_before_relaxing": "Cl, Ba at 1.0 Å, H₂ at 2.5 Å", "on_the_relaxed_bare_face": "each element's outermost atom lies at a depth of 0.0 Å for Cl, 1.0 Å for Ba and 2.5 Å for H", "hse06_gap_eV": 4.43, "r2scan_rvv10_gap_without_spin_orbit_coupling_eV": 3.65, "spin_orbit_coupling_included": true, "bare_ionisation_energy_eV": 6.4, "bare_electron_affinity_eV": 1.96}, "film": {"formula": "HfO2", "space_group": "Fm-3m", "lattice_lengths_A": [5.038, 5.038, 5.038], "face": "(111)", "cells_in_the_ending": 1, "outer_planes_before_relaxing": "O, Hf at 0.7 Å, O at 1.5 Å, O at 2.9 Å", "on_the_relaxed_bare_face": "each element's outermost atom lies at a depth of 0.0 Å for O and 0.9 Å for Hf", "note": "The lattice lengths are the unstrained crystal's, and the bare levels the strained film's.", "hse06_gap_eV": 5.43, "r2scan_rvv10_gap_without_spin_orbit_coupling_eV": 4.29, "spin_orbit_coupling_included": true, "bare_ionisation_energy_eV": 7.75, "bare_electron_affinity_eV": 2.32}, "fit": "5 cells of HfO₂(111) on 3 of BaHCl(001), with [1-21] along [110], in 57.3 Å² and 159 atoms; the film is strained by +4.1% and +0.1% in the plane and −2.1% along its normal", "values": {"valence_offset_eV": -1.25, "conduction_offset_eV": -0.25, "work_of_separation_J_per_m2": 0.54, "shortest_distance_across_A": 2.66, "interface_dipole_eV": 0.11, "alignment": "staggered (type II), with the lower conduction edge in HfO₂ and the higher valence edge in BaHCl"}, "standard_errors": {}, "definitions": {"valence_offset_eV": "The film's valence edge less the substrate's.", "conduction_offset_eV": "The film's conduction edge less the substrate's.", "work_of_separation_J_per_m2": "The energy to part the interface into two relaxed slabs, with the film still strained.", "shortest_distance_across_A": "The shortest distance between an atom of the substrate and one of the film.", "interface_dipole_eV": "How far joining raises the film's levels against the substrate's, from where a common vacuum level puts them."}, "search": ["the learned potential PET-MAD, with D3's dispersion, relaxed 32 placings, and has a work of separation of 0.73 J/m² for this one", "BaHCl ends, before relaxing and in one cell of its face, in Cl, Ba at 1.0 Å, H₂ at 2.5 Å", "HfO₂ ends, before relaxing and in one cell of its face, in O, Hf at 0.7 Å, O at 1.5 Å, O at 2.9 Å"], "other_endings": [], "bonding": "shortest distance across 2.66 Å (Hf–Cl, the film's atom first); contacts within 1.17 times their covalent radii and 0.7 Å of both atoms' shortest: Hf–Cl 3.5 per nm² at 2.66–2.71 Å, O–Ba 5.2 per nm² at 2.78–2.91 Å", "structure": {"cell_A": [[4.369, 4.369, 0.0], [-8.738, 4.369, 0.0], [0.0, 0.0, 53.76]], "symbols": "Cl Ba H H Ba Cl Cl Ba H H Ba Cl Cl Ba H H Ba Cl Cl Ba H H Ba Cl Cl Ba H H Ba Cl Cl Ba H H Ba Cl Cl Ba H H Ba Cl Cl Ba H H Ba Cl Cl Ba H H Ba Cl O Hf O O Hf O O Hf O O Hf O O Hf O O Hf O O Hf O O Hf O O Hf O O Hf O O Hf O O Hf O O Hf O O Hf O O Hf O O Hf O O Hf O O Hf O O Hf O O Hf O O Hf O O Hf O O Hf O O Hf O O Hf O O Hf O O Hf O O Hf O O Hf O O Hf O O Hf O O Hf O O Hf O O Hf O O Hf O", "substrate_atoms": 54, "positions_from_the_learned_potential_A": [[-2.18, 4.37, 6.84], [-4.37, 6.55, 7.88], [-4.37, 4.37, 9.37], [-2.19, 6.55, 9.37], [-2.19, 4.37, 10.86], [-4.37, 6.55, 11.85], [-2.18, 4.37, 14.05], [-4.37, 6.55, 15.05], [-4.37, 4.37, 16.55], [-2.18, 6.55, 16.55], [-2.18, 4.37, 18.04], [-4.37, 6.55, 19.04], [-2.18, 4.37, 21.24], [-4.37, 6.55, 22.31], [-4.34, 4.44, 23.76], [-2.25, 6.51, 23.77], [-2.11, 4.35, 25.4], [-4.64, 6.72, 26.24], [-6.55, 4.37, 6.84], [0.0, 2.18, 7.88], [-4.37, 8.73, 9.37], [2.18, 2.18, 9.37], [-6.56, 4.37, 10.86], [0.0, 2.18, 11.85], [-6.55, 4.37, 14.05], [0.0, 2.18, 15.05], [0.0, 0.0, 16.55], [2.18, 2.18, 16.55], [-6.55, 4.37, 18.04], [0.0, 2.18, 19.04], [-6.55, 4.37, 21.24], [0.01, 2.18, 22.29], [-4.37, 8.73, 23.72], [2.17, 2.18, 23.72], [-6.53, 4.37, 25.28], [0.13, 1.98, 26.19], [2.19, 4.37, 6.84], [-4.37, 2.18, 7.88], [-0.0, 4.37, 9.37], [-2.19, 2.18, 9.37], [2.18, 4.37, 10.86], [0.0, 6.55, 11.85], [2.18, 4.37, 14.05], [0.0, 6.55, 15.05], [0.0, 4.37, 16.55], [-2.18, 2.18, 16.55], [2.18, 4.37, 18.04], [0.0, 6.55, 19.04], [2.18, 4.37, 21.24], [-4.37, 2.2, 22.4], [-0.03, 4.3, 23.75], [-2.12, 2.23, 23.74], [2.18, 4.42, 25.25], [-4.37, 2.2, 25.73], [-4.01, 7.94, 46.92], [-5.41, 6.54, 46.16], [2.7, 4.16, 45.46], [-5.41, 6.54, 44.06], [2.74, 4.21, 43.35], [-3.96, 7.99, 42.65], [2.78, 4.24, 41.18], [-3.93, 8.03, 40.49], [-5.39, 6.56, 39.79], [-3.92, 8.03, 38.33], [-5.38, 6.57, 37.64], [2.77, 4.23, 36.95], [-5.38, 6.57, 35.49], [2.77, 4.24, 34.79], [-3.93, 8.02, 34.1], [2.84, 4.3, 32.68], [-3.97, 8.11, 31.92], [-5.45, 6.68, 31.11], [-4.2, 8.15, 29.4], [-5.29, 6.36, 28.97], [2.42, 4.94, 27.9], [-2.26, 1.82, 46.92], [0.71, 4.79, 46.16], [-4.29, 2.42, 45.46], [0.71, 4.79, 44.06], [-4.25, 2.46, 43.35], [-2.21, 1.88, 42.65], [-4.21, 2.5, 41.18], [-2.18, 1.91, 40.49], [0.73, 4.81, 39.79], [-2.17, 1.91, 38.33], [0.73, 4.82, 37.64], [-4.22, 2.48, 36.95], [0.74, 4.83, 35.49], [-4.22, 2.49, 34.79], [-2.18, 1.9, 34.1], [-4.26, 2.4, 32.53], [-2.11, 1.89, 31.89], [1.24, 4.65, 30.89], [-1.72, 2.3, 29.88], [0.67, 4.81, 28.91], [-4.06, 2.54, 28.6], [1.24, 2.7, 46.92], [-0.17, 1.29, 46.16], [-0.79, 3.29, 45.46], [-0.16, 1.3, 44.06], [-0.76, 3.33, 43.35], [1.29, 2.75, 42.65], [-0.72, 3.37, 41.18], [1.32, 2.78, 40.49], [-0.15, 1.32, 39.79], [1.32, 2.79, 38.33], [-0.14, 1.33, 37.64], [-0.73, 3.36, 36.95], [-0.13, 1.33, 35.49], [-0.72, 3.37, 34.79], [1.31, 2.78, 34.1], [-0.62, 3.46, 32.54], [1.37, 2.8, 31.97], [0.06, 1.31, 31.17], [1.4, 2.6, 29.08], [-0.26, 1.32, 28.9], [-0.96, 3.99, 27.97], [-4.88, 4.44, 46.92], [-1.91, 7.41, 46.16], [-6.91, 5.04, 45.46], [-1.91, 7.41, 44.06], [-6.87, 5.08, 43.35], [-4.83, 4.5, 42.65], [-6.83, 5.12, 41.18], [-4.8, 4.53, 40.49], [-1.89, 7.44, 39.79], [-4.79, 4.54, 38.33], [-1.89, 7.44, 37.64], [-6.84, 5.11, 36.95], [-1.88, 7.45, 35.49], [-6.84, 5.11, 34.79], [-4.81, 4.52, 34.1], [-6.77, 5.13, 32.67], [-4.84, 4.5, 31.98], [-2.03, 7.55, 31.11], [-4.68, 4.65, 29.9], [-1.67, 7.39, 29.07], [-6.25, 4.67, 27.96], [-1.39, 5.32, 46.92], [-2.79, 3.92, 46.16], [-3.41, 5.91, 45.46], [-2.79, 3.92, 44.06], [-3.38, 5.96, 43.35], [-1.33, 5.37, 42.65], [-3.34, 5.99, 41.18], [-1.3, 5.4, 40.49], [-2.77, 3.94, 39.79], [-1.3, 5.41, 38.33], [-2.76, 3.95, 37.64], [-3.35, 5.98, 36.95], [-2.75, 3.95, 35.49], [-3.34, 5.99, 34.79], [-1.31, 5.4, 34.1], [-3.39, 6.04, 32.61], [-1.48, 5.44, 32.04], [-2.82, 3.93, 31.37], [-1.11, 5.36, 30.07], [-2.64, 4.06, 29.24], [-3.04, 5.97, 28.45]], "relaxed_positions_A": [[-2.18, 4.37, 6.84], [-4.37, 6.55, 7.88], [-4.37, 4.37, 9.37], [-2.19, 6.55, 9.37], [-2.19, 4.37, 10.86], [-4.37, 6.55, 11.85], [-2.18, 4.37, 14.05], [-4.37, 6.55, 15.05], [-4.37, 4.37, 16.55], [-2.18, 6.55, 16.55], [-2.18, 4.37, 18.04], [-4.37, 6.55, 19.04], [-2.18, 4.37, 21.24], [-4.37, 6.56, 22.2], [-4.33, 4.47, 23.75], [-2.28, 6.52, 23.75], [-2.11, 4.36, 25.29], [-4.7, 6.73, 26.4], [-6.55, 4.37, 6.84], [0.0, 2.18, 7.88], [-4.37, 8.73, 9.37], [2.18, 2.18, 9.37], [-6.56, 4.37, 10.86], [0.0, 2.18, 11.85], [-6.55, 4.37, 14.05], [0.0, 2.18, 15.05], [0.0, 0.0, 16.55], [2.18, 2.18, 16.55], [-6.55, 4.37, 18.04], [0.0, 2.18, 19.04], [-6.55, 4.37, 21.24], [0.01, 2.18, 22.19], [-4.37, 8.73, 23.73], [2.18, 2.18, 23.73], [-6.53, 4.36, 25.21], [0.18, 1.95, 26.28], [2.19, 4.37, 6.84], [-4.37, 2.18, 7.88], [-0.0, 4.37, 9.37], [-2.19, 2.18, 9.37], [2.18, 4.37, 10.86], [0.0, 6.55, 11.85], [2.18, 4.37, 14.05], [0.0, 6.55, 15.05], [0.0, 4.37, 16.55], [-2.18, 2.18, 16.55], [2.18, 4.37, 18.04], [0.0, 6.55, 19.04], [2.18, 4.37, 21.24], [-4.37, 2.2, 22.32], [-0.03, 4.29, 23.73], [-2.09, 2.24, 23.73], [2.18, 4.43, 25.18], [-4.39, 2.23, 25.78], [-3.98, 7.87, 46.92], [-5.39, 6.47, 46.16], [2.73, 4.1, 45.45], [-5.38, 6.48, 44.06], [2.76, 4.14, 43.34], [-3.93, 7.93, 42.65], [2.8, 4.18, 41.18], [-3.9, 7.96, 40.48], [-5.36, 6.5, 39.79], [-3.9, 7.97, 38.33], [-5.36, 6.5, 37.64], [2.79, 4.17, 36.94], [-5.35, 6.51, 35.48], [2.8, 4.17, 34.79], [-3.91, 7.95, 34.1], [2.86, 4.2, 32.7], [-3.96, 8.05, 31.87], [-5.42, 6.55, 31.15], [-4.3, 8.13, 29.58], [-5.28, 6.29, 29.0], [2.45, 4.89, 27.91], [-2.24, 1.76, 46.92], [0.73, 4.73, 46.16], [-4.26, 2.35, 45.45], [0.73, 4.73, 44.06], [-4.23, 2.4, 43.34], [-2.18, 1.81, 42.65], [-4.19, 2.43, 41.18], [-2.15, 1.84, 40.48], [0.75, 4.75, 39.79], [-2.15, 1.85, 38.33], [0.76, 4.76, 37.64], [-4.2, 2.42, 36.94], [0.76, 4.76, 35.48], [-4.19, 2.43, 34.79], [-2.16, 1.84, 34.1], [-4.28, 2.39, 32.58], [-2.0, 1.85, 31.84], [1.3, 4.67, 30.9], [-1.54, 2.31, 29.85], [0.69, 4.72, 28.9], [-3.98, 2.48, 28.64], [1.26, 2.63, 46.92], [-0.14, 1.23, 46.16], [-0.77, 3.22, 45.45], [-0.14, 1.23, 44.06], [-0.73, 3.27, 43.34], [1.31, 2.69, 42.65], [-0.69, 3.31, 41.18], [1.34, 2.72, 40.48], [-0.12, 1.25, 39.79], [1.35, 2.72, 38.33], [-0.12, 1.26, 37.64], [-0.7, 3.29, 36.94], [-0.11, 1.27, 35.48], [-0.7, 3.3, 34.79], [1.33, 2.71, 34.1], [-0.56, 3.47, 32.56], [1.41, 2.77, 31.93], [0.03, 1.28, 31.34], [1.37, 2.6, 29.23], [-0.21, 1.22, 28.81], [-0.97, 4.05, 27.9], [-4.86, 4.38, 46.92], [-1.89, 7.35, 46.16], [-6.89, 4.97, 45.45], [-1.89, 7.35, 44.06], [-6.85, 5.02, 43.34], [-4.8, 4.43, 42.65], [-6.81, 5.05, 41.18], [-4.78, 4.47, 40.48], [-1.87, 7.37, 39.79], [-4.77, 4.47, 38.33], [-1.86, 7.38, 37.64], [-6.82, 5.04, 36.94], [-1.86, 7.38, 35.48], [-6.81, 5.05, 34.79], [-4.78, 4.46, 34.1], [-6.74, 5.04, 32.68], [-4.81, 4.45, 31.97], [-2.01, 7.48, 31.09], [-4.64, 4.57, 29.89], [-1.59, 7.31, 29.08], [-6.4, 4.66, 28.1], [-1.36, 5.25, 46.92], [-2.76, 3.85, 46.16], [-3.39, 5.85, 45.45], [-2.76, 3.85, 44.06], [-3.35, 5.89, 43.34], [-1.31, 5.31, 42.65], [-3.31, 5.93, 41.18], [-1.28, 5.34, 40.48], [-2.74, 3.88, 39.79], [-1.27, 5.34, 38.33], [-2.74, 3.88, 37.64], [-3.33, 5.92, 36.94], [-2.73, 3.89, 35.48], [-3.32, 5.92, 34.79], [-1.29, 5.33, 34.1], [-3.35, 5.97, 32.62], [-1.43, 5.39, 32.03], [-2.78, 3.85, 31.36], [-1.05, 5.29, 30.06], [-2.59, 4.01, 29.23], [-3.06, 5.98, 28.55]], "largest_force_eV_per_A": 0.071}, "run_times": ["structure search with the learned potential PET-MAD and D3 (159 atoms): 403 s on 16 vCPUs (AMD EPYC).", "r²SCAN+rVV10 potentials and edges of a bulk crystal in our DFT code, 2 runs (3 to 6 atoms): 5 to 7 s each on 16 vCPUs (AMD EPYC, Intel Xeon).", "HSE06 band edges of a bulk crystal in our DFT code, 2 runs (3 to 6 atoms): 6 to 8 s each on 16 vCPUs (AMD EPYC, Intel Xeon).", "r²SCAN+rVV10 relaxation of a slab in our DFT code, 3 runs (54 to 159 atoms): 30 to 3,529 s each on 16 vCPUs (Intel Xeon).", "r²SCAN+rVV10 single point of a slab in our DFT code, 3 runs (54 to 159 atoms): 29 to 184 s each on 16 vCPUs (Intel Xeon)."]}